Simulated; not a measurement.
{"formula": "La2YB10O19", "space_group": "C2", "property": "surface energy and work function", "of": {"face": "(1 0 0)", "termination": "O, with B at 1.30 Å, O at 1.57 Å, O at 1.76 Å, BO at 1.96 Å, La at 2.14 Å, O at 2.23 Å and BO at 2.70 Å beneath it as cut"}, "method": {"name": "r²SCAN on a slab", "program": "dft"}, "notes": ["The cut isn't flat, but goes round some atoms.", "The cut breaks 6.6 B–O (1.44 to 1.48 Å), 6.6 La–O (2.55 to 2.70 Å) and 3.3 Y–O (2.45 Å) bonds per nm², for the two new faces together.", "The slab is bare and stoichiometric. A learned potential (PET-OMat) chose its cut and starting positions, from which r²SCAN relaxed it.", "The remaining notes are on the crystal's structure and ground state.", "Without a U, r²SCAN can turn an insulating oxide or halide with moments into a metal.", "r²SCAN can give a metal moments that are too large, or that the real one lacks, and can choose the wrong order."], "caution": "Some of these results are doubtful; see the notes after them.", "values": {"surface_energy_J_per_m2": null, "work_function_eV": null}, "structure": {"cell": {"a": 11.077, "b": 6.58, "c": 9.152, "beta": 91.1}, "sites": [["La", "4c", 0.1613, 0, 0.6399], ["Y", "2a", 0, 0.178, 0], ["B", "4c", 0.0407, 0.679, 0.3337], ["B", "4c", 0.068, 0.3107, 0.3753], ["B", "4c", 0.1121, 0.4412, 0.7715], ["B", "4c", 0.1768, 0.9937, 0.2934], ["B", "4c", 0.2376, 0.9883, 0.0284], ["O", "2b", 0, 0.2393, 0.5], ["O", "4c", 0.013, 0.2916, 0.7556], ["O", "4c", 0.0737, 0.8781, 0.3601], ["O", "4c", 0.0698, 0.6467, 0.7281], ["O", "4c", 0.1104, 0.5244, 0.3865], ["O", "4c", 0.1537, 0.0229, 0.1377], ["O", "4c", 0.1453, 0.4393, 0.9295], ["O", "4c", 0.1787, 0.1905, 0.3683], ["O", "4c", 0.1955, 0.014, 0.8921], ["O", "4c", 0.2133, 0.3803, 0.6823]], "relaxed_in": "r²SCAN", "starting_structure": "a guess, made by putting other elements into another crystal's structure, and relaxing or resizing it with learned potentials", "slab": {"atoms": 64, "thickness_A": 11.1, "surface_cell": {"a": 6.58, "b": 9.15, "gamma": 90.0}}}, "ground_state": {"method": "r²SCAN", "program": "dft", "energy_above_hull_meV_per_atom": 66, "magnetic_order": "ferromagnetic", "kind_of_order_is_decided_in_this_method": false}, "notes_on_the_results": {"notes": ["More than 3.5 Å below the face, neighbouring atoms move 0.5 Å against each other as the slab relaxes, so it may no longer be a piece of this crystal. So its figures are unreliable, and none is given as a value.", "The remaining notes are on the crystal's structure and ground state.", "The magnetic order is undecided, since the lowest states are too close to rank with confidence.", "The ground state's Fermi level lies about 0.3 eV above a gap of about 5.8 eV, with 1 electron between them for every 32 atoms. A functional without exact exchange, or a high symmetry, can spread out a carrier that the real crystal traps."], "on_the_method": {"known_error": "None applies, since it gives no value."}}, "run_times": {"this_property": ["The learned potential PET-OMat, first guess at the structure, which DFT may not use (32 atoms): 25 s on 4 vCPUs (AMD EPYC).", "The learned potential PET-OMat, screening and relaxations of candidate slabs, 5 runs: from 2.3 min (at most 96 atoms, 1 face) to 12 min (at most 96 atoms, 11 faces) on 16 vCPUs (AMD EPYC), summing to 27 min.", "r²SCAN relaxation in a fixed cell, 5 runs (64 atoms, spin-polarised, cell with vacuum): from 4.8 min (24 k-points, 12 steps) to 9.6 min (36 k-points, 11 steps) on 16 vCPUs (AMD EPYC), summing to 35 min.", "r²SCAN single point, 7 runs (spin-polarised): from 2.5 min (32 atoms, 648 k-points) to 8.6 min (64 atoms, 54 k-points, cell with vacuum) on 16 vCPUs (AMD EPYC), summing to 34 min.", "r²SCAN single point with band energies (64 atoms, 54 k-points, bands at 17 k-points, spin-polarised, cell with vacuum): 7.0 min on 16 vCPUs (AMD EPYC).", "Together these used 27 vCPU-hours.", "These runs were for 4 cuts of its faces together."]}}